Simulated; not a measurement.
{"series": "Ordered monolayers: R = biphenyl-4-yl; bare AlN(10-10); 3.24 molecules per nm²", "what_changes": "the head", "about": "These values are gathered from the members' own records, and the series may have further members that aren't given here. A pair of members is compared in the methods that have both. The methods disagree on it if two put it in opposite orders, each by more than any stated margin, and it's otherwise too close to tell if one is within that margin. Signs are counted likewise. A percentage is null where the mean size is within the margin. Agreement between methods doesn't show that they're right.", "quantities": [{"quantity": "the energy of the equation, per molecule, in eV", "methods_and_checks": ["Plane-wave PAW DFT in VASP 6.6.1, at 0 K with no vibrations. rev-vdW-DF2 relaxed the structures, and r²SCAN+rVV10, optB88-vdW and BEEF-vdW are single points on those. These calculations missed our marks against measured monolayers, as their changes of work function are off by 69 to 87%, mostly too negative, and their energies are unchecked. A second, harder search of 55 random layers found a packing over 0.1 eV lower for 3 of them, by up to 0.3 eV (16%). It moved their changes of work function, which depend strongly on the packing, by about 0.14 eV (12%) on average, and by up to 1.6 eV."], "members": [{"member": "R–COOH → RCOO* + H*", "rev-vdW-DF2": -5.23, "r²SCAN+rVV10": -5.57, "optB88-vdW": -5.63, "BEEF-vdW": -4.9}, {"member": "R–PO(OH)₂ → RPO₃H* + H*", "note": "Protons moved as it relaxed. In each cell the molecules have given 2 to the face, where by the equation they give 1. The values are of the relaxed structure.", "rev-vdW-DF2": -7.14, "r²SCAN+rVV10": -7.59, "optB88-vdW": -7.59, "BEEF-vdW": -6.78}, {"member": "R–SH → RS* + H*", "rev-vdW-DF2": -3.75, "r²SCAN+rVV10": -3.96, "optB88-vdW": -4.05, "BEEF-vdW": -3.36}], "agreement": {"margin": 0.1, "all methods": {"on_each_member's_sign": {"agree": 3, "disagree": 0}, "on_each_pair's_order": {"agree": 3, "disagree": 0}}, "r²SCAN+rVV10 against rev-vdW-DF2": {"on_each_member's_sign": {"agree": 3, "disagree": 0}, "on_each_pair's_order": {"agree": 3, "disagree": 0}, "mean_difference": -0.333, "mean_absolute_difference_as_percent_of_the_mean_size": 6.2, "mean_absolute_difference_in_changes_between_members_as_percent_of_their_mean_size": 7.1}, "optB88-vdW against rev-vdW-DF2": {"on_each_member's_sign": {"agree": 3, "disagree": 0}, "on_each_pair's_order": {"agree": 3, "disagree": 0}, "mean_difference": -0.383, "mean_absolute_difference_as_percent_of_the_mean_size": 7.1, "mean_absolute_difference_in_changes_between_members_as_percent_of_their_mean_size": 4.4}, "BEEF-vdW against rev-vdW-DF2": {"on_each_member's_sign": {"agree": 3, "disagree": 0}, "on_each_pair's_order": {"agree": 3, "disagree": 0}, "mean_difference": 0.36, "mean_absolute_difference_as_percent_of_the_mean_size": 6.7, "mean_absolute_difference_in_changes_between_members_as_percent_of_their_mean_size": 1.8}}}, {"quantity": "the change of work function, in eV", "methods_and_checks": ["Plane-wave PAW DFT in VASP 6.6.1, at 0 K with no vibrations. rev-vdW-DF2 relaxed the structures, and r²SCAN+rVV10, optB88-vdW and BEEF-vdW are single points on those. These calculations missed our marks against measured monolayers, as their changes of work function are off by 69 to 87%, mostly too negative, and their energies are unchecked. A second, harder search of 55 random layers found a packing over 0.1 eV lower for 3 of them, by up to 0.3 eV (16%). It moved their changes of work function, which depend strongly on the packing, by about 0.14 eV (12%) on average, and by up to 1.6 eV."], "members": [{"member": "R–COOH → RCOO* + H*", "rev-vdW-DF2": -1.82, "r²SCAN+rVV10": -1.84, "optB88-vdW": -1.83, "BEEF-vdW": -1.75}, {"member": "R–PO(OH)₂ → RPO₃H* + H*", "note": "Protons moved as it relaxed. In each cell the molecules have given 2 to the face, where by the equation they give 1. The values are of the relaxed structure.", "rev-vdW-DF2": 1.06, "r²SCAN+rVV10": 1.19, "optB88-vdW": 1.08, "BEEF-vdW": 1.25}, {"member": "R–SH → RS* + H*", "rev-vdW-DF2": -0.48, "r²SCAN+rVV10": -0.44, "optB88-vdW": -0.47, "BEEF-vdW": -0.38}], "agreement": {"margin": 0.3, "all methods": {"on_each_member's_sign": {"agree": 3, "disagree": 0}, "on_each_pair's_order": {"agree": 3, "disagree": 0}}, "r²SCAN+rVV10 against rev-vdW-DF2": {"on_each_member's_sign": {"agree": 3, "disagree": 0}, "on_each_pair's_order": {"agree": 3, "disagree": 0}, "mean_difference": 0.05, "mean_absolute_difference_as_percent_of_the_mean_size": 5.7, "mean_absolute_difference_in_changes_between_members_as_percent_of_their_mean_size": 5.2}, "optB88-vdW against rev-vdW-DF2": {"on_each_member's_sign": {"agree": 3, "disagree": 0}, "on_each_pair's_order": {"agree": 3, "disagree": 0}, "mean_difference": 0.00667, "mean_absolute_difference_as_percent_of_the_mean_size": 1.2, "mean_absolute_difference_in_changes_between_members_as_percent_of_their_mean_size": 1.0}, "BEEF-vdW against rev-vdW-DF2": {"on_each_member's_sign": {"agree": 3, "disagree": 0}, "on_each_pair's_order": {"agree": 3, "disagree": 0}, "mean_difference": 0.12, "mean_absolute_difference_as_percent_of_the_mean_size": 10.7, "mean_absolute_difference_in_changes_between_members_as_percent_of_their_mean_size": 4.2}}}]}